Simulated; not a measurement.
{"property": "local vibrational modes of a defect", "host": "diamond", "formula": "C", "defect": "an interstitial C", "symbol": "C_i", "charge": "-2", "space_group_of_the_host": "Fd-3m", "series": ["Local modes of an interstitial atom in diamond", "Local modes of C_i in diamond, by charge", "Local modes of C_i(-2) across hosts"], "method": "Every value is calculated by DFT, and not measured, in the plane-wave PAW program VASP 6.6.1, and is in the meta-GGA r²SCAN unless it's under another method's name. The cell has 96 sites, on the lattice of r²SCAN in our DFT code, with one mean-value k-point, a cutoff of 500 eV and the PAW file C_GW_new. Its charge has a uniform background, and its forces no correction for that. Each run began with a rough one in PBEsol, from neutral atoms, whose mismatch in charge can set off a BRMIX warning there. The form and spin that it starts from were the lowest at this charge in HSE06, in a search of many sites, shapes and spins in our DFT code, on an earlier build, in which this charge is stable for some Fermi levels. That leaves out states whose carrier spreads into the host's bands. Such a search misses a lower form in about 4% of cases. r²SCAN relaxed that start, and moved the light atom (C#1) by ±0.02 Å along three axes. The other force constants began as the perfect supercell's in r²SCAN, with guessed springs for new bonds. Those that a local mode needs were then calculated, by further moves along it, until at least 95% of it lay along calculated moves. That analysis is by our own code. To compare methods, the screened hybrid HSE06 and the GGAs PBEsol and RPBE were each set to relax the defect in that cell, and to move it there along the highest of those modes, up to three (only the highest of a degenerate set), allowing for a small change in their shape. All keep that one lattice. Each method's own would change its values. There is no dispersion term, spin–orbit coupling, temperature or zero-point expansion of the lattice.", "lab_check": "For modes of heavier atoms, r²SCAN passed a check against 45 measured lines in semiconductors, with none in an oxide. It found no mode for one. Its harmonic values of the rest were 2.0% off on average and 9% at worst, and its changes between defects in one host were 8% off, with the right sign in 269 of the 270 that were over 3%. HSE06 was about 2% off, and PBEsol and RPBE 3 to 4% too low. Over both H and heavier atoms, 45 isotope shifts were 4.6% off. Most of the measured lines were read in abstracts, reviews and tables, and no mode in a gap of the host's bands was among them.", "known_error": "In 95 defects in oxides, nitrides and other crystals with wide gaps, a cell of about twice this size changed local modes by 0.5% on average and 2.6% at most, but for one that relaxed otherwise. A 2×2×2 k-mesh changed those of about 120 defects by 0.2% on average and 3% at most. Harder PAW files at 950 eV changed 115 defects' modes by 0.5% on average and 7% at most. Moving every atom changed three defects' by at most 0.2%. A mode near a band's edge can count as local in one cell and not in another, and one can be missed if it's weakly localised, above all in a gap, or if it lies mostly on a displaced neighbour. Under 1,000 cm⁻¹ HSE06's values, which come from its forces, are now and then rough. ", "definitions": "A local mode here lies outside the perfect crystal's phonon bands (over 1% above their top, or in a gap and 2.5% clear of them), and has at least 30% of its kinetic energy on the light atoms and their neighbours. The defect's other atoms may have modes of their own, which are given apart, and only where they were calculated and lie over 2% above the bands. The point group is that of the atoms within about 3 Å of the defect, to 0.05 Å. Modes that it makes degenerate are given as one, at their mean, since the cell's shape and its k-points can split them, and can lower the point group too. Wavenumbers are harmonic unless they're called anharmonic, and are for each element's commonest isotope. Whether a mode shows in infrared absorption or Raman scattering isn't calculated. A light atom's force constants and own wavenumbers are with every other atom held, along its three principal axes, and aren't lines of a spectrum. Its quartiles are those of the wavenumbers among which its kinetic energy along that axis is shared once all atoms move. Inside the host's bands these are rough, since they rest mostly on the perfect crystal's force constants, and are no sharp lines. A small v is a vacancy.", "notes": ["In the search this charge was stable over less than 0.15 eV of Fermi levels in HSE06 and not stable in r²SCAN, so it may not occur in equilibrium.", "In the search r²SCAN preferred a somewhat different structure, so in r²SCAN this one may be metastable."], "structure_in_r²SCAN": {"shape": "One C lies 0.72 Å from a 4-fold site of C, with 4 C at 1.33 to 1.59 Å. Of the host's other atoms, these have drawn apart: C–C from 1.54 to 2.31 Å, C–C from 1.54 to 2.22 Å and C–C from 1.54 to 2.22 Å.", "point_group": "Cs", "atoms_Å": {"C#1": "0.000 0.000 0.000", "C#2": "-0.293 -1.268 -0.279", "C#3": "0.710 0.508 -1.151", "C#4": "-1.142 0.527 0.715", "C#5": "1.094 -0.374 1.097", "C#6": "0.641 -1.777 0.638", "C#7": "-1.193 -1.703 -1.210"}, "largest_force_left_eV/Å": 0.004}, "electrons_in_r²SCAN": {"net_spin_μB": 0, "least_gap_within_one_spin_at_the_k_point_eV": 1.42, "energies_of_other_net_spins_above_it_unrelaxed_eV": {"2 μB": 1.38}}, "top_of_the_host's_phonon_bands_in_r²SCAN": "1349 cm⁻¹, from the force constants of a perfect cell of 216 sites.", "local_modes": [{"r²SCAN_wavenumber_cm⁻¹": 1892, "degeneracy": 1, "lies": "40% above the host's phonon bands", "motion": "It mainly stretches C#2–C#1.", "shares_of_its_kinetic_energy": {"C#2": 0.62, "C#1": 0.27, "C#7": 0.1}, "moves_for_a_longest_of_1": {"C#1": "0.12 0.64 0.11", "C#2": "-0.45 -0.77 -0.45", "C#6": "0.07 -0.06 0.08", "C#7": "0.25 0.15 0.27"}, "changes_of_bonds_with_those_moves": {"C#1–C#2": 1.58, "C#1–C#3": -0.19, "C#1–C#4": -0.17}, "direction_of_C#1's_move": "14° from a ⟨100⟩ direction", "isotopes_in_r²SCAN": [{"change": "¹³C in place of ¹²C at C#1", "wavenumber_cm⁻¹": 1873, "shift_cm⁻¹": -18.6}, {"change": "¹³C in place of ¹²C at C#2", "wavenumber_cm⁻¹": 1846, "shift_cm⁻¹": -45.3}], "by_method_cm⁻¹": {"r²SCAN": 1892, "HSE06": 1901, "PBEsol": 1855, "RPBE": 1862}, "methods'_range_as_%_of_their_mean": 2.4}, {"r²SCAN_wavenumber_cm⁻¹": 1607, "degeneracy": 1, "lies": "19% above the host's phonon bands", "shares_of_its_kinetic_energy": {"C#2": 0.54, "C#1": 0.15, "C#7": 0.15, "C#6": 0.13}, "moves_for_a_longest_of_1": {"C#1": "0.08 0.52 0.08", "C#2": "0.58 -0.56 0.59", "C#3": "0.03 0.01 0.05", "C#4": "0.05 0.01 0.04", "C#5": "-0.03 -0.07 -0.02", "C#6": "-0.30 0.24 -0.32", "C#7": "-0.36 -0.07 -0.37"}, "changes_of_bonds_with_those_moves": {"C#1–C#2": 0.81, "C#1–C#3": -0.18, "C#1–C#4": -0.19}, "isotopes_in_r²SCAN": [{"change": "¹³C in place of ¹²C at C#1", "wavenumber_cm⁻¹": 1597, "shift_cm⁻¹": -9.8}, {"change": "¹³C in place of ¹²C at C#2", "wavenumber_cm⁻¹": 1573, "shift_cm⁻¹": -33.4}], "by_method_cm⁻¹": {"r²SCAN": 1607, "HSE06": 1618, "PBEsol": 1574, "RPBE": 1581}, "methods'_range_as_%_of_their_mean": 2.7}, {"r²SCAN_wavenumber_cm⁻¹": 1464, "degeneracy": 1, "lies": "9% above the host's phonon bands", "shares_of_its_kinetic_energy": {"C#1": 0.44, "C#3": 0.2, "C#4": 0.18}, "moves_for_a_longest_of_1": {"C#1": "-0.69 0.01 0.72", "C#3": "0.19 0.22 -0.62", "C#4": "0.58 -0.20 -0.19", "C#5": "0.11 0.01 -0.12", "C#6": "-0.14 -0.01 0.15"}, "changes_of_bonds_with_those_moves": {"C#1–C#3": 1.58, "C#1–C#4": -1.53}, "direction_of_C#1's_move": "1° from a ⟨110⟩ direction", "isotopes_in_r²SCAN": [{"change": "¹³C in place of ¹²C at C#1", "wavenumber_cm⁻¹": 1442, "shift_cm⁻¹": -22.2}], "by_method_cm⁻¹": {"r²SCAN": 1464, "HSE06": 1486, "PBEsol": 1450, "RPBE": 1455}, "methods'_range_as_%_of_their_mean": 2.4}], "modes_above_the_bands_on_the_defect's_other_atoms": [{"r²SCAN_wavenumber_cm⁻¹": 1432, "atom_with_the_largest_share": "C (35%), 2.1 Å from the nearest light atom, with C at 1.46 Å, C at 1.48 Å, C at 1.54 Å and C at 1.59 Å"}, {"r²SCAN_wavenumber_cm⁻¹": 1405, "atom_with_the_largest_share": "C (32%), 2.1 Å from the nearest light atom, with C at 1.46 Å, C at 1.49 Å, C at 1.55 Å and C at 1.58 Å"}], "light_atoms_in_r²SCAN": [{"atom": "C#1", "neighbours_Å": {"C#2": 1.331, "C#3": 1.444, "C#4": 1.447, "C#5": 1.594}, "principal_axes": [{"axis": "0.14 0.98 0.12", "force_constant_eV/Å²": 84.2, "own_wavenumber_cm⁻¹": 1381, "quartiles_cm⁻¹": [800, 1350, 1890]}, {"axis": "0.70 -0.02 -0.72", "force_constant_eV/Å²": 62.1, "own_wavenumber_cm⁻¹": 1186, "quartiles_cm⁻¹": [710, 1340, 1460]}, {"axis": "0.70 -0.18 0.69", "force_constant_eV/Å²": 39.6, "own_wavenumber_cm⁻¹": 948, "quartiles_cm⁻¹": [760, 930, 1070]}]}], "bonds_by_method_Å": {"C#1–C#2": {"r²SCAN": 1.331, "HSE06": 1.334, "PBEsol": 1.339, "RPBE": 1.338}}, "host_crystal": {"primitive_cell_Å": ["0.0000 1.7799 -1.7799", "-1.7799 -1.7799 0.0000", "0.0000 1.7799 1.7799"], "supercell_matrices": {"96 sites": [[2, 4, 4], [0, 4, 1], [-2, 0, 3]]}}, "run_times": ["r²SCAN relaxation, force constants and local modes, in VASP, in the small cell (97 atoms): 2,711 s on 16 vCPUs (Intel Xeon).", "HSE06 relaxation and displacements, in VASP, in the small cell (97 atoms): 2,015 s on 16 vCPUs (Intel Xeon).", "PBEsol relaxation and displacements, in VASP, in the small cell (97 atoms): 195 s on 16 vCPUs (AMD EPYC).", "RPBE relaxation and displacements, in VASP, in the small cell (97 atoms): 336 s on 16 vCPUs (AMD EPYC).", "r²SCAN single point at another spin, in VASP, in the small cell (97 atoms): 68 s on 16 vCPUs (AMD EPYC)."]}